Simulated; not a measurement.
{"series": "The midpoint of the slip by 1/6[1 1 -2] on (1 1 1) in fcc Cu(1−x)Ga(x)", "what_changes": "the composition", "about": "These values are gathered from the members' own records, and the series may have further members that aren't given here. A pair of members is compared in the methods that have both. The methods disagree on it if two put it in opposite orders, each by more than any stated margin, and it's otherwise too close to tell if one is within that margin. Signs are counted likewise. A percentage is null where the mean size is within the margin. Agreement between methods doesn't show that they're right.", "quantities": [{"quantity": "the fault's energy, in mJ/m²", "methods_and_checks": ["r²SCAN relaxed a member in our DFT code, with plane waves and PAW, and any other functional is a single point on that structure, scaled to its own volume but for HSE06 and TASK. The energy of slip hasn't been checked against measurements."], "members": [{"member": "x = 0", "r2SCAN": 185.0, "PBEsol": 190.0, "RPBE": 151.0}, {"member": "x = 0.083", "note": "Its 3 quasirandom cells span 0.5 mJ/m².", "r2SCAN": 156.0, "PBEsol": 158.0, "RPBE": 128.0}, {"member": "x = 0.167", "note": "Its 3 quasirandom cells span 3.4 mJ/m².", "r2SCAN": 133.0, "PBEsol": 133.0, "RPBE": 111.0, "r2SCAN in VASP": 131.0}], "agreement": {"margin": 3.0, "all methods": {"on_each_member's_sign": {"agree": 3, "disagree": 0}, "on_each_pair's_order": {"agree": 3, "disagree": 0}}, "PBEsol against r2SCAN": {"on_each_member's_sign": {"agree": 3, "disagree": 0}, "on_each_pair's_order": {"agree": 3, "disagree": 0}, "mean_difference": 2.33, "mean_absolute_difference_as_percent_of_the_mean_size": 1.5, "mean_absolute_difference_in_changes_between_members_as_percent_of_their_mean_size": 9.6}, "RPBE against r2SCAN": {"on_each_member's_sign": {"agree": 3, "disagree": 0}, "on_each_pair's_order": {"agree": 3, "disagree": 0}, "mean_difference": -28.0, "mean_absolute_difference_as_percent_of_the_mean_size": 17.7, "mean_absolute_difference_in_changes_between_members_as_percent_of_their_mean_size": 23.1}}}]}